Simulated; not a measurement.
{"formula": "Ti2CuGa3", "space_group": "Cm", "property": "Bader charges", "method": {"name": "r²SCAN, with Bader's analysis of the density", "program": "our DFT code", "known_error": "In our tests on over 100 crystals, our DFT code's and VASP's mean charges of an element differed by 0.01 e in the median, and by about 0.3 e at most, in perchlorates, where our DFT code's match a calculation with all the electrons."}, "notes": ["Sites are numbered by element in the order of the structure's list, and are given only where an element's atoms differ by 0.05 e or more.", "A Bader charge is not an oxidation state: in a salt it's usually smaller, and in an alloy it also counts how the atoms share the space.", "Our own script averages the atoms' charges, and gives any maximum of the density on a bond between two like atoms of a non-metal or metalloid to those atoms.", "Electrons between the atoms, as in an electride, count as an atom's unless the density has a maximum there."], "values": {"mean_charges_e": {"Ti": 1.2, "Cu": -0.66, "Ga": -0.58}, "charges_of_unlike_sites_e": {"Ga1": -0.62, "Ga2": -0.57, "Ga3": -0.54}, "mean_basin_volumes_Å3": {"Ti": 11.4, "Cu": 15.1, "Ga": 17.1}}, "structure": {"cell": {"a": 9.341, "b": 4.169, "c": 5.906, "beta": 129.19}, "sites": [["Ti", "2a", 0, 0, 0], ["Ti", "2a", 0.0167, 0, 0.5128], ["Cu", "2a", 0.3381, 0, 0.5587], ["Ga", "2a", 0.3435, 0, 0.1044], ["Ga", "2a", 0.6631, 0, 0.914], ["Ga", "2a", 0.6841, 0, 0.426]], "relaxed_in": "r²SCAN", "starting_structure": "a guess, made by putting other elements into another crystal's structure, and relaxing or resizing it with learned potentials"}, "ground_state": {"method": "r²SCAN", "program": "our DFT code", "energy_above_hull_meV_per_atom": 27, "magnetic_order": "none"}, "run_times": {"this_property": ["Our DFT code, r²SCAN single point with Bader charges (6 atoms, 1,008 k-points): 59 s on 4 vCPUs (AMD EPYC)."]}}